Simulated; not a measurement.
{"formula": "Zn2GeAs4", "space_group": "Pnma", "property": "phonon spectrum", "method": {"name": "harmonic phonons by finite displacements in r²SCAN", "program": "The DFT code for the forces and phonopy 4.13 for the interpolation, with our own scripts for the force constants and sums", "known_error": "In our tests of r²SCAN on insulators without moments, the highest optical frequency at Γ, without any longitudinal shift, was typically 1.3% from the measured one (91 crystals) and the entropy at 298 K 1.2% (62), with nine in ten within about 6 and 4%, but one soft polar mode was 30% too low."}, "notes": ["The force constants are from frozen waves at 8 distinct wavevectors, on a superlattice that is at least 13 Å across.", "The LO–TO splitting is from Born charges and ε∞ found by perturbation theory with r²SCAN.", "The sums over the modes are given whether or not the crystal survives to each temperature, and leave out anharmonicity and thermal expansion.", "An instability between the calculated wavevectors could be missed, as could a weak one to a uniform strain.", "The Debye temperature is that of a Debye spectrum with the same mean frequency, and can lie far from the usual one, which rests on the sound waves.", "The dispersion's lines are in the reciprocal axes of the conventional cell, and run from Γ up to the wave that doubles the primitive cell. A point with * is interpolated, which is least sure for the lowest branches, and can make a real mode imaginary. At ζ = 0 the longitudinal modes have their shift for that direction.", "Wavevectors q are in the reciprocal axes of the conventional cell."], "structure": {"cell": {"a": 6.918, "b": 7.42, "c": 11.838}, "sites": [["Zn", "8d", 0.0913, 0.012, 0.1257], ["Ge", "4c", 0.4172, 0.25, 0.9149], ["As", "4c", 0.0761, 0.25, 0.9711], ["As", "4c", 0.1104, 0.25, 0.4124], ["As", "8d", 0.0613, 0.5079, 0.6844]], "relaxed_in": "r²SCAN", "starting_structure": "a guess, made by putting other elements into another crystal's structure, and relaxing or resizing it with learned potentials"}, "values": {"has_imaginary_modes": false, "highest_frequency_cm-1": 287, "optical_frequencies_at_gamma_cm-1": [47, 52, 53, 61, 62, 63, 64, 65, 66, 69, 75, 78, 84, 88, 88, 89, 90, 94, 94, 95, 100, 102, 108, 109, 110, 111, 111, 112, 114, 120, 123, 126, 132, 136, 146, 158, 160, 162, 166, 168, 173, 176, 182, 185, 185, 190, 191, 191, 193, 194, 195, 200, 218, 224, 224, 225, 226, 227, 229, 231, 232, 247, 247, 248, 248, 253, 253, 253, 254, 256, 256, 256, 257, 261, 261, 267, 269, 281, 283, 283, 287], "frequencies_at_zone_boundary_cm-1": {"q = (0, 0, 1/2)": [34, 34, 35, 35, 58, 58, 63, 63, 65, 65, 73, 73, 77, 77, 78, 78, 79, 79, 84, 84, 92, 92, 92, 92, 95, 95, 102, 102, 110, 110, 119, 119, 124, 124, 139, 139, 151, 151, 157, 157, 160, 160, 165, 165, 181, 181, 187, 187, 190, 190, 191, 191, 198, 198, 207, 207, 224, 224, 225, 225, 232, 232, 232, 232, 247, 247, 249, 249, 253, 253, 254, 254, 257, 257, 257, 257, 262, 262, 269, 269, 282, 282, 285, 285], "q = (1/2, 0, 0)": [42, 42, 45, 45, 62, 62, 63, 63, 65, 65, 67, 67, 76, 76, 77, 77, 81, 81, 82, 82, 83, 83, 88, 88, 98, 98, 112, 112, 115, 115, 115, 115, 121, 121, 147, 147, 153, 153, 158, 158, 164, 164, 171, 171, 175, 175, 180, 180, 187, 187, 198, 198, 202, 202, 208, 208, 222, 222, 224, 224, 226, 226, 232, 232, 247, 247, 248, 248, 252, 252, 253, 253, 256, 256, 257, 257, 262, 262, 269, 269, 283, 283, 287, 287], "q = (0, 1/2, 0)": [44, 44, 59, 59, 65, 65, 66, 66, 68, 68, 74, 74, 78, 78, 84, 84, 86, 86, 90, 90, 92, 92, 99, 99, 104, 104, 114, 114, 114, 114, 118, 118, 124, 124, 126, 126, 145, 145, 155, 155, 162, 162, 162, 162, 180, 180, 182, 182, 189, 189, 191, 191, 199, 199, 211, 211, 222, 222, 223, 223, 227, 227, 231, 231, 249, 249, 252, 252, 252, 252, 255, 255, 256, 256, 258, 258, 261, 261, 262, 262, 271, 271, 271, 271], "q = (0, 1/2, 1/2)": [44, 44, 48, 48, 49, 49, 60, 60, 68, 68, 74, 74, 84, 84, 88, 88, 93, 93, 95, 95, 98, 98, 98, 98, 105, 105, 113, 113, 117, 117, 120, 120, 122, 122, 124, 124, 140, 140, 149, 149, 167, 167, 171, 171, 177, 177, 177, 177, 186, 186, 189, 189, 206, 206, 208, 208, 222, 222, 224, 224, 226, 226, 230, 230, 249, 249, 251, 251, 252, 252, 255, 255, 256, 256, 257, 257, 261, 261, 262, 262, 271, 271, 271, 271], "q = (1/2, 0, 1/2)": [49, 49, 55, 55, 58, 58, 65, 65, 67, 67, 70, 70, 73, 73, 75, 75, 79, 79, 81, 81, 86, 86, 93, 93, 98, 98, 103, 103, 104, 104, 118, 118, 118, 118, 140, 140, 162, 162, 165, 165, 166, 166, 168, 168, 180, 180, 180, 180, 183, 183, 196, 196, 202, 202, 209, 209, 219, 219, 222, 222, 230, 230, 231, 231, 248, 248, 248, 248, 252, 252, 254, 254, 256, 256, 257, 257, 261, 261, 268, 268, 283, 283, 286, 286], "q = (1/2, 1/2, 1/2)": [59, 59, 59, 59, 62, 62, 62, 62, 70, 70, 70, 70, 77, 77, 77, 77, 84, 84, 84, 84, 101, 101, 101, 101, 108, 108, 108, 108, 117, 117, 117, 117, 134, 134, 134, 134, 153, 153, 153, 153, 161, 161, 161, 161, 180, 180, 180, 180, 193, 193, 193, 193, 202, 202, 202, 202, 221, 221, 221, 221, 228, 228, 228, 228, 251, 251, 251, 251, 253, 253, 253, 253, 256, 256, 256, 256, 261, 261, 261, 261, 271, 271, 271, 271], "q = (1/2, 1/2, 0)": [60, 60, 60, 60, 68, 68, 68, 68, 74, 74, 74, 74, 77, 77, 77, 77, 85, 85, 85, 85, 94, 94, 94, 94, 105, 105, 105, 105, 118, 118, 118, 118, 131, 131, 131, 131, 154, 154, 154, 154, 161, 161, 161, 161, 180, 180, 180, 180, 192, 192, 192, 192, 203, 203, 203, 203, 222, 222, 222, 222, 227, 227, 227, 227, 251, 251, 251, 251, 254, 254, 254, 254, 256, 256, 256, 256, 261, 261, 261, 261, 271, 271, 271, 271]}, "dispersion_cm-1": {"(ζ, 0, 0)": {"ζ = 0": [0, 0, 0, 47, 52, 53, 61, 62, 63, 64, 65, 66, 69, 75, 78, 84, 88, 88, 89, 90, 94, 95, 95, 100, 102, 108, 109, 110, 111, 111, 112, 114, 120, 123, 128, 132, 136, 148, 158, 160, 162, 166, 168, 173, 176, 182, 185, 185, 190, 191, 191, 193, 194, 195, 201, 218, 224, 224, 225, 226, 229, 231, 232, 236, 247, 247, 248, 248, 253, 253, 253, 254, 256, 256, 256, 257, 261, 261, 267, 269, 281, 283, 285, 287], "ζ = 1/4*": [24, 28, 47, 49, 54, 56, 61, 62, 62, 62, 63, 66, 72, 77, 77, 79, 80, 81, 81, 86, 89, 89, 97, 97, 98, 106, 110, 110, 112, 113, 115, 117, 118, 129, 132, 141, 142, 152, 156, 163, 167, 167, 168, 173, 173, 175, 182, 182, 184, 189, 195, 198, 198, 199, 203, 218, 223, 223, 224, 224, 229, 230, 230, 234, 247, 248, 248, 249, 252, 252, 253, 254, 256, 256, 256, 257, 261, 261, 268, 269, 281, 283, 286, 287], "ζ = 1/2": [42, 42, 45, 45, 62, 62, 63, 63, 65, 65, 67, 67, 76, 76, 77, 77, 81, 81, 82, 82, 83, 83, 88, 88, 98, 98, 112, 112, 115, 115, 115, 115, 121, 121, 147, 147, 153, 153, 158, 158, 164, 164, 171, 171, 175, 175, 180, 180, 187, 187, 198, 198, 202, 202, 208, 208, 222, 222, 224, 224, 226, 226, 232, 232, 247, 247, 248, 248, 252, 252, 253, 253, 256, 256, 257, 257, 262, 262, 269, 269, 283, 283, 287, 287]}, "(0, ζ, 0)": {"ζ = 0": [0, 0, 0, 47, 52, 53, 61, 62, 63, 64, 65, 67, 69, 75, 78, 87, 88, 88, 89, 90, 94, 94, 95, 100, 102, 108, 109, 110, 111, 111, 112, 114, 120, 123, 126, 132, 136, 146, 158, 160, 166, 166, 168, 173, 176, 182, 185, 190, 191, 191, 193, 194, 194, 195, 200, 218, 224, 224, 225, 226, 227, 229, 232, 232, 247, 248, 248, 248, 253, 253, 254, 256, 256, 256, 257, 257, 261, 261, 267, 269, 281, 283, 283, 287], "ζ = 1/4*": [23, 30, 47, 58, 59, 59, 60, 63, 66, 69, 70, 71, 72, 80, 83, 84, 85, 86, 90, 91, 92, 93, 95, 98, 102, 106, 109, 109, 112, 114, 118, 119, 120, 123, 123, 132, 134, 152, 156, 159, 159, 161, 169, 173, 176, 179, 184, 188, 189, 189, 192, 194, 197, 198, 201, 219, 221, 224, 224, 224, 228, 229, 229, 232, 246, 247, 249, 250, 253, 253, 253, 256, 257, 257, 258, 259, 260, 261, 266, 267, 275, 276, 277, 280], "ζ = 1/2": [44, 44, 59, 59, 65, 65, 66, 66, 68, 68, 74, 74, 78, 78, 84, 84, 86, 86, 90, 90, 92, 92, 99, 99, 104, 104, 114, 114, 114, 114, 118, 118, 124, 124, 126, 126, 145, 145, 155, 155, 162, 162, 162, 162, 180, 180, 182, 182, 189, 189, 191, 191, 199, 199, 211, 211, 222, 222, 223, 223, 227, 227, 231, 231, 249, 249, 252, 252, 252, 252, 255, 255, 256, 256, 258, 258, 261, 261, 262, 262, 271, 271, 271, 271]}, "(0, 0, ζ)": {"ζ = 0": [0, 0, 0, 47, 52, 53, 61, 62, 63, 64, 65, 66, 69, 75, 78, 84, 88, 88, 89, 90, 94, 95, 95, 100, 102, 108, 109, 110, 111, 111, 112, 114, 121, 123, 126, 132, 137, 146, 158, 160, 162, 166, 171, 173, 177, 182, 185, 185, 190, 191, 191, 193, 194, 196, 200, 218, 224, 225, 226, 227, 229, 231, 232, 235, 247, 247, 248, 248, 253, 253, 253, 254, 256, 256, 257, 257, 261, 263, 267, 269, 281, 283, 283, 287], "ζ = 1/4*": [18, 19, 30, 44, 51, 57, 60, 61, 64, 66, 67, 70, 73, 76, 77, 82, 84, 88, 88, 90, 91, 93, 94, 96, 97, 98, 103, 105, 109, 111, 116, 118, 122, 124, 135, 138, 138, 147, 160, 160, 160, 163, 167, 170, 179, 184, 185, 185, 189, 191, 191, 192, 197, 199, 200, 214, 223, 224, 225, 229, 230, 230, 233, 234, 247, 247, 249, 249, 253, 253, 254, 255, 256, 256, 257, 257, 261, 262, 268, 269, 281, 283, 284, 286], "ζ = 1/2": [34, 34, 35, 35, 58, 58, 63, 63, 65, 65, 73, 73, 77, 77, 78, 78, 79, 79, 84, 84, 92, 92, 92, 92, 95, 95, 102, 102, 110, 110, 119, 119, 124, 124, 139, 139, 151, 151, 157, 157, 160, 160, 165, 165, 181, 181, 187, 187, 190, 190, 191, 191, 198, 198, 207, 207, 224, 224, 225, 225, 232, 232, 232, 232, 247, 247, 249, 249, 253, 253, 254, 254, 257, 257, 257, 257, 262, 262, 269, 269, 282, 282, 285, 285]}}, "density_of_states": {"bin_width_cm-1": 20, "percent_of_modes": [0, 1, 5, 12, 11, 9, 4, 5, 8, 8, 4, 9, 15, 8, 2]}, "mean_frequency_cm-1": 163, "mean_frequency_by_element_cm-1": {"Zn": 131, "Ge": 192, "As": 172}, "debye_temperature_of_the_mean_frequency_K": 313, "widest_gap_cm-1": 10, "branch_groups": [{"branches": 64, "range_cm-1": [0, 236], "kinetic_energy_percent": {"As": 55, "Zn": 37}}, {"branches": 20, "range_cm-1": [246, 287], "kinetic_energy_percent": {"As": 65, "Ge": 33}}], "zero_point_energy_meV_per_atom": 30.4, "vibrational_free_energy_meV_per_atom": {"50 K": 30, "100 K": 25, "200 K": 5, "298 K": -26, "600 K": -164, "1000 K": -407}, "vibrational_entropy_J_per_K_mol_atoms": {"50 K": 4.2, "100 K": 12.4, "200 K": 25.8, "298 K": 34.8, "600 K": 51.7, "1000 K": 64.3}, "isochoric_heat_capacity_J_per_K_mol_atoms": {"50 K": 7.8, "100 K": 16.0, "200 K": 21.9, "298 K": 23.5, "600 K": 24.6, "1000 K": 24.8}, "isochoric_specific_heat_at_298_K_J_per_g_K": 0.327, "mean_on_site_force_constant_N_per_m": {"Zn": 79, "Ge": 188, "As": 155}, "rms_displacement_along_one_axis_at_298_K_Å": {"Zn": 0.113, "Ge": 0.091, "As": 0.093}, "rms_displacement_along_one_axis_at_0_K_Å": {"Zn": 0.049, "Ge": 0.041, "As": 0.042}, "rms_displacement_by_axis_at_298_K_Å": {"Zn": {"a": 0.112, "b": 0.122, "c": 0.104}, "Ge": {"a": 0.096, "b": 0.086, "c": 0.091}, "As": {"a": 0.092, "b": 0.092, "c": 0.094}}}, "ground_state": {"method": "r²SCAN", "program": "dft", "energy_above_hull_meV_per_atom": 59, "magnetic_order": "none"}, "notes_on_the_results": {"notes": ["The optical frequencies at Γ are without the shift of the longitudinal modes, which takes none above the highest.", "The zone's boundary is listed only where a wave doubles the cell. The softest mode there has 61% of its kinetic energy on As, 23% on Zn and 16% on Ge, and moves the atoms mostly along b.", "The remaining notes are on the crystal's structure and ground state.", "At its size, the gap in r²SCAN is typically 20 to 40% too narrow, by our tests, and can be under half the real one."]}, "run_times": {"this_property": ["r²SCAN single point, 105 runs: from 18 s (28 atoms, 128 k-points) to 7.1 min (56 atoms, 64 k-points) on 16 vCPUs, summing to 6.1 h.", "r²SCAN DFPT permittivity and Born charges with their ground state (28 atoms, 36 k-points, 168-point k-mesh for the density and further k-points of its own for the field's response): 15 min on 16 vCPUs (Intel Xeon).", "phonopy, phonon spectrum and thermal properties from given force constants (28 atoms): 8 s on 4 vCPUs (Intel Xeon).", "phonopy, phonon density of states from given force constants (28 atoms): 2 s on 4 vCPUs (Intel Xeon).", "phonopy, phonon dispersion from given force constants (28 atoms): 2 s on 4 vCPUs (Intel Xeon).", "Together these used 101 vCPU-hours."]}}